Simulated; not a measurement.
{"material": "P4₂/mnm NiF₂(101) on P6₃/mmc MoS₂(0001)", "family": "junctions of semiconductors and insulators", "design": {"substrate": "MoS2", "film": "NiF2", "fit": 1}, "method": "One abrupt interface between two stoichiometric slabs in vacuum, at 0 K, with the film strained to the substrate. Indices are on the axes of each space group's standard setting. Each crystal was relaxed beforehand in r²SCAN+rVV10 in VASP. The learned potential PET-MAD ranked its faces and endings, and with D3 chose the arrangement, and but for magnetic metals and some other magnets set the film's thinning and inner displacements and each slab's far face, which DFT holds as they are. r²SCAN+rVV10 in our DFT code (PAW, 480 eV, dipole correction) relaxed up to 6 Å on each side of the interface, and the same atoms of each slab alone, for up to three pairs of endings. The values are those of the pair with the highest work of separation less the cost of its two cuts, which is the potential's less what the bare slabs gain in DFT. Band edges are those of the unstrained bulk crystals in HSE06, plus any spin–orbit shift from r²SCAN in VASP, lined up by the atoms' potentials in each slab's middle, and followed to the interface along any field there.", "check_against_measurements": {"summary": "The valence offsets were compared with published measurements on 103 pairs, whatever face was measured, and the conduction offsets on 40, many of them derived from measured gaps. They were 0.91 and 0.93 eV off (root mean square). Half of the valence offsets were within 0.38 eV, but 19 missed by over 1 eV, and the worst by 3.9 eV. Sorted afterwards, those with a face that is said to be made neutral by a partly filled plane, or with a warning of a field, did no better than predicting no change, and those with a gap of over 6 eV were about 1.2 eV off. The work and the dipole are unchecked. About a fifth of the library was added after this comparison: most of its magnets, ordered alloys and semimetals, every crystal of over 24 atoms, and those with Pr, Nd or a noble gas.", "properties": {"valence offset": {"bar": "missed, with a mean error in a change of 0.92 eV, against a bar of 0.35 and 1.76 for predicting no change", "least_change_taken_as_resolved": "0.95 eV"}, "conduction offset": {"bar": "missed, with a mean error in a change of 0.70 eV, against a bar of 0.35 and 1.42 for predicting no change", "least_change_taken_as_resolved": "0.95 eV"}}}, "warnings": ["HSE06 can miss a magnet's gap by over 1 eV. It makes those of iron(III)'s and chromium(III)'s oxides too wide, and those of manganese(II)'s compounds too narrow.", "Nothing tests how far the two crystals would react in time, or whether this interface could be grown. Other faces, endings or oxygen contents can give very different values."], "caution": "Some of these results are doubtful; see the notes after them.", "substrate": {"formula": "MoS2", "space_group": "P6_3/mmc", "lattice_lengths_A": [3.175, 3.175, 12.402], "face": "(0001)", "cells_in_the_ending": 1, "outer_planes_before_relaxing": "S, Mo at 1.6 Å", "on_the_relaxed_bare_face": "each element's outermost atom lies at a depth of 0.0 Å for S and 1.6 Å for Mo", "hse06_gap_eV": 1.45, "r2scan_rvv10_gap_without_spin_orbit_coupling_eV": 1.01, "spin_orbit_coupling_included": true, "bare_ionisation_energy_eV": 5.73, "bare_electron_affinity_eV": 4.29}, "film": {"formula": "NiF2", "space_group": "P4_2/mnm", "lattice_lengths_A": [4.618, 4.618, 3.058], "face": "(101)", "cells_in_the_ending": 1, "outer_planes_before_relaxing": "F₂, Ni₂ at 0.8 Å, F₂ at 1.5 Å, F₂ at 2.5 Å", "on_the_relaxed_bare_face": "each element's outermost atom lies at a depth of 0.0 Å for F and 0.7 Å for Ni", "space_group_note": "The group is that without the spins. The cell was relaxed in a magnetic order of lower symmetry.", "note": "The lattice lengths are the unstrained crystal's, and the bare levels the strained film's.", "hse06_gap_eV": 5.99, "r2scan_rvv10_gap_without_spin_orbit_coupling_eV": 3.04, "spin_orbit_coupling_included": false, "bare_ionisation_energy_eV": 8.68, "bare_electron_affinity_eV": 2.69}, "fit": "2 cells of NiF₂(101) on 6 of MoS₂(0001), with [10-1] along [1-100], in 52.4 Å² and 168 atoms; the film is strained by +3.1% and −0.7% in the plane and −0.8% along its normal", "values": {"valence_offset_eV": -2.56, "conduction_offset_eV": 1.99, "work_of_separation_J_per_m2": 0.38, "shortest_distance_across_A": 2.9, "interface_dipole_eV": 0.39, "alignment": "straddling (type I), with the lower conduction edge in MoS₂ and the higher valence edge in MoS₂"}, "standard_errors": {}, "definitions": {"valence_offset_eV": "The film's valence edge less the substrate's.", "conduction_offset_eV": "The film's conduction edge less the substrate's.", "work_of_separation_J_per_m2": "The energy to part the interface into two relaxed slabs, with the film still strained.", "shortest_distance_across_A": "The shortest distance between an atom of the substrate and one of the film.", "interface_dipole_eV": "How far joining raises the film's levels against the substrate's, from where a common vacuum level puts them."}, "search": ["the learned potential PET-MAD, with D3's dispersion, relaxed 32 placings, and has a work of separation of 0.29 J/m² for this one", "MoS₂ ends, before relaxing and in one cell of its face, in S, Mo at 1.6 Å", "NiF₂ ends, before relaxing and in one cell of its face, in F₂, Ni₂ at 0.8 Å, F₂ at 1.5 Å, F₂ at 2.5 Å", "the potential has no spin, and was given Mg in place of Ni"], "other_endings": [], "bonding": "shortest distance across 2.90 Å (F–S, the film's atom first); contacts within 1.17 times their covalent radii and 0.7 Å of both atoms' shortest: none", "magnetism": ["bulk NiF₂ is antiferromagnetic, with 1.7 µB on Ni, which came lowest from 7 collinear starts in VASP's r²SCAN before it was relaxed, by 14 meV for each magnetic atom; longer and non-collinear orders weren't tried, and the real crystal's may differ", "in our DFT code's spheres, which differ from VASP's, its magnetic atoms nearest the interface have 1.7 µB on Ni, against 1.7 µB on Ni at the bare face; inside the slab they have 1.7 µB on Ni", "NiF₂'s cells are counted as magnetic ones, and its slab's moments needn't cancel", "with spins started as in the bulk, the joined cell has 0.0 µB, and its parts 0.0"], "moments_of_the_structures_atoms_bohr_magnetons": [-0.0, -0.0, 0.0, -0.0, 0.0, 0.0, -0.0, -0.0, -0.0, -0.0, 0.0, -0.0, 0.0, 0.0, 0.0, 0.0, -0.0, 0.0, 0.0, 0.0, -0.0, 0.0, 0.0, 0.0, 0.0, -0.0, 0.0, 0.0, -0.0, -0.0, -0.0, -0.0, -0.0, 0.0, -0.0, 0.0, -0.0, -0.0, -0.0, -0.0, 0.0, 0.0, 0.0, 0.0, 0.0, 0.0, 0.0, 0.0, -0.0, 0.0, -0.0, 0.0, 0.0, -0.0, -0.0, -0.0, 0.0, -0.0, -0.0, -0.0, -0.0, -0.0, -0.0, 0.0, -0.0, 0.0, 0.0, 0.0, 0.0, -0.0, -0.0, -0.0, -0.0, 0.0, 1.65, -1.65, -0.03, 0.03, -0.05, 0.05, 1.7, -1.7, -0.04, 0.04, -0.04, 0.04, 1.7, -1.7, -0.04, 0.04, -0.04, 0.04, 1.71, -1.71, -0.04, 0.04, -0.04, 0.04, 1.71, -1.71, -0.04, 0.04, -0.04, 0.04, 1.7, -1.7, -0.04, 0.04, -0.03, 0.03, 1.7, -1.7, -0.05, 0.05, -0.03, 0.03, 1.66, -1.66, -0.0, 0.0, -0.0, 0.0, 1.65, -1.65, -0.03, 0.03, -0.05, 0.05, 1.7, -1.7, -0.04, 0.04, -0.04, 0.04, 1.7, -1.7, -0.04, 0.04, -0.04, 0.04, 1.71, -1.71, -0.04, 0.04, -0.04, 0.04, 1.71, -1.71, -0.04, 0.04, -0.04, 0.04, 1.7, -1.7, -0.04, 0.04, -0.03, 0.03, 1.7, -1.7, -0.05, 0.05, -0.03, 0.03, 1.66, -1.66, -0.0, 0.0], "structure": {"cell_A": [[0.0, 5.499, 0.0], [-9.524, 0.0, 0.0], [0.0, 0.0, 57.6]], "symbols": "S Mo S S Mo S S Mo S S Mo S S Mo S S Mo S S Mo S S Mo S S Mo S S Mo S S Mo S S Mo S S Mo S S Mo S S Mo S S Mo S S Mo S S Mo S S Mo S S Mo S S Mo S S Mo S S Mo S S Mo S F F Ni Ni F F F F Ni Ni F F F F Ni Ni F F F F Ni Ni F F F F Ni Ni F F F F Ni Ni F F F F Ni Ni F F F F Ni Ni F F F F Ni Ni F F F F Ni Ni F F F F Ni Ni F F F F Ni Ni F F F F Ni Ni F F F F Ni Ni F F F F Ni Ni F F F F Ni Ni F F", "substrate_atoms": 72, "positions_from_the_learned_potential_A": [[-4.76, 0.92, 7.24], [-6.35, 1.83, 8.8], [-4.76, 0.92, 10.36], [-6.35, 1.83, 13.41], [-4.76, 0.92, 14.96], [-6.35, 1.83, 16.52], [-4.76, 0.92, 19.61], [-6.35, 1.83, 21.16], [-4.76, 0.92, 22.72], [-6.35, 0.01, 25.72], [-4.76, 4.58, 27.26], [-6.33, 0.01, 28.82], [-6.35, 3.67, 7.24], [-7.94, 4.58, 8.8], [-6.35, 3.67, 10.36], [-7.94, 4.58, 13.41], [-6.35, 3.67, 14.96], [-7.94, 4.58, 16.52], [-6.35, 3.67, 19.61], [-7.94, 4.58, 21.16], [-6.35, 3.67, 22.72], [-7.93, 2.76, 25.72], [-6.35, 1.84, 27.28], [-7.95, 2.76, 28.82], [-1.59, 0.92, 7.24], [-3.18, 1.83, 8.8], [-1.59, 0.92, 10.36], [-3.17, 1.83, 13.41], [-1.59, 0.92, 14.96], [-3.17, 1.83, 16.52], [-1.59, 0.92, 19.61], [-3.17, 1.83, 21.16], [-1.59, 0.92, 22.72], [-3.18, 0.0, 25.7], [-1.59, 4.58, 27.26], [-3.18, 0.0, 28.8], [-3.18, 3.67, 7.24], [-4.76, 4.58, 8.8], [-3.18, 3.67, 10.36], [-4.76, 4.58, 13.41], [-3.17, 3.67, 14.96], [-4.76, 4.58, 16.52], [-3.17, 3.67, 19.61], [-4.76, 4.58, 21.16], [-3.17, 3.67, 22.72], [-4.77, 2.75, 25.71], [-3.17, 1.83, 27.26], [-4.75, 2.76, 28.83], [-7.94, 0.92, 7.24], [-0.0, 1.83, 8.8], [-7.94, 0.92, 10.36], [-0.0, 1.83, 13.41], [-7.94, 0.92, 14.96], [-0.0, 1.83, 16.52], [-7.94, 0.92, 19.61], [-0.0, 1.83, 21.16], [-7.94, 0.92, 22.72], [-9.52, 5.5, 25.71], [-7.94, 4.59, 27.28], [-0.01, 0.01, 28.83], [-0.0, 3.67, 7.24], [-1.59, 4.58, 8.8], [-0.0, 3.67, 10.36], [-1.59, 4.58, 13.41], [-0.0, 3.67, 14.96], [-1.59, 4.58, 16.52], [-0.0, 3.67, 19.61], [-1.59, 4.58, 21.16], [-0.0, 3.67, 22.72], [-1.58, 2.75, 25.7], [-0.0, 1.83, 27.26], [-1.58, 2.75, 28.81], [-5.0, 2.52, 50.36], [-4.57, 5.27, 50.35], [-8.49, 3.75, 49.6], [-5.84, 1.0, 49.6], [-6.91, 4.85, 48.98], [-7.42, 2.1, 48.98], [-5.05, 0.85, 47.82], [-4.51, 3.6, 47.82], [-8.33, 1.98, 47.15], [-6.0, 4.73, 47.15], [-6.89, 3.12, 46.41], [-7.44, 0.37, 46.41], [-5.06, 4.66, 45.39], [-4.51, 1.91, 45.39], [-8.35, 0.3, 44.64], [-5.97, 3.05, 44.64], [-6.89, 1.44, 43.88], [-7.44, 4.19, 43.88], [-5.06, 2.99, 42.86], [-4.51, 0.24, 42.86], [-8.35, 4.13, 42.11], [-5.97, 1.38, 42.11], [-6.89, 5.27, 41.35], [-7.44, 2.52, 41.35], [-5.06, 1.31, 40.33], [-4.51, 4.06, 40.33], [-8.35, 2.45, 39.58], [-5.97, 5.2, 39.58], [-6.89, 3.59, 38.82], [-7.44, 0.84, 38.82], [-5.06, 5.13, 37.8], [-4.51, 2.38, 37.8], [-8.35, 0.77, 37.05], [-5.97, 3.52, 37.05], [-6.87, 1.89, 36.33], [-7.47, 4.64, 36.33], [-5.07, 3.46, 35.28], [-4.49, 0.71, 35.28], [-8.37, 4.58, 34.55], [-5.95, 1.83, 34.55], [-6.87, 0.19, 33.9], [-7.46, 2.94, 33.89], [-5.06, 1.72, 32.72], [-4.51, 4.48, 32.73], [-3.49, 2.83, 32.1], [-6.09, 0.06, 32.1], [-6.9, 3.99, 31.42], [-7.42, 1.25, 31.41], [-0.24, 2.52, 50.36], [-9.33, 5.27, 50.35], [-3.73, 3.75, 49.6], [-1.08, 1.0, 49.6], [-2.14, 4.85, 48.98], [-2.66, 2.1, 48.98], [-0.29, 0.85, 47.82], [-9.28, 3.6, 47.82], [-3.57, 1.98, 47.15], [-1.24, 4.73, 47.15], [-2.13, 3.12, 46.41], [-2.68, 0.37, 46.41], [-0.29, 4.66, 45.39], [-9.27, 1.91, 45.39], [-3.59, 0.3, 44.64], [-1.21, 3.05, 44.64], [-2.13, 1.44, 43.88], [-2.68, 4.19, 43.88], [-0.29, 2.99, 42.86], [-9.27, 0.24, 42.86], [-3.59, 4.13, 42.11], [-1.21, 1.38, 42.11], [-2.13, 5.27, 41.35], [-2.68, 2.52, 41.35], [-0.29, 1.31, 40.33], [-9.27, 4.06, 40.33], [-3.59, 2.45, 39.58], [-1.21, 5.2, 39.58], [-2.13, 3.59, 38.82], [-2.68, 0.84, 38.82], [-0.29, 5.13, 37.8], [-9.27, 2.38, 37.8], [-3.59, 0.77, 37.05], [-1.21, 3.52, 37.05], [-2.1, 1.89, 36.33], [-2.7, 4.64, 36.33], [-0.32, 3.46, 35.28], [-9.25, 0.71, 35.28], [-3.61, 4.58, 34.55], [-1.2, 1.83, 34.55], [-2.1, 0.19, 33.89], [-2.69, 2.95, 33.89], [-0.29, 1.73, 32.73], [-9.26, 4.47, 32.72], [-8.24, 2.81, 32.11], [-1.31, 0.08, 32.1], [-2.19, 4.05, 31.4], [-2.61, 1.31, 31.4]], "relaxed_positions_A": [[-4.76, 0.92, 7.24], [-6.35, 1.83, 8.8], [-4.76, 0.92, 10.36], [-6.35, 1.83, 13.41], [-4.76, 0.92, 14.96], [-6.35, 1.83, 16.52], [-4.76, 0.92, 19.61], [-6.35, 1.83, 21.16], [-4.76, 0.92, 22.72], [-6.36, 0.01, 25.78], [-4.76, 4.58, 27.32], [-6.33, 0.0, 28.89], [-6.35, 3.67, 7.24], [-7.94, 4.58, 8.8], [-6.35, 3.67, 10.36], [-7.94, 4.58, 13.41], [-6.35, 3.67, 14.96], [-7.94, 4.58, 16.52], [-6.35, 3.67, 19.61], [-7.94, 4.58, 21.16], [-6.35, 3.67, 22.72], [-7.94, 2.76, 25.78], [-6.35, 1.84, 27.35], [-7.96, 2.75, 28.89], [-1.59, 0.92, 7.24], [-3.18, 1.83, 8.8], [-1.59, 0.92, 10.36], [-3.17, 1.83, 13.41], [-1.59, 0.92, 14.96], [-3.17, 1.83, 16.52], [-1.59, 0.92, 19.61], [-3.17, 1.83, 21.16], [-1.59, 0.92, 22.72], [-3.18, -0.0, 25.76], [-1.59, 4.58, 27.32], [-3.18, -0.01, 28.86], [-3.18, 3.67, 7.24], [-4.76, 4.58, 8.8], [-3.18, 3.67, 10.36], [-4.76, 4.58, 13.41], [-3.17, 3.67, 14.96], [-4.76, 4.58, 16.52], [-3.17, 3.67, 19.61], [-4.76, 4.58, 21.16], [-3.17, 3.67, 22.72], [-4.77, 2.74, 25.78], [-3.18, 1.83, 27.32], [-4.75, 2.75, 28.9], [-7.94, 0.92, 7.24], [-0.0, 1.83, 8.8], [-7.94, 0.92, 10.36], [0.0, 1.83, 13.41], [-7.94, 0.92, 14.96], [0.0, 1.83, 16.52], [-7.94, 0.92, 19.61], [0.0, 1.83, 21.16], [-7.94, 0.92, 22.72], [-9.52, 5.49, 25.78], [-7.94, 4.59, 27.35], [-0.02, 0.0, 28.9], [-0.0, 3.67, 7.24], [-1.59, 4.58, 8.8], [-0.0, 3.67, 10.36], [-1.59, 4.58, 13.41], [0.0, 3.67, 14.96], [-1.59, 4.58, 16.52], [0.0, 3.67, 19.61], [-1.59, 4.58, 21.16], [0.0, 3.67, 22.72], [-1.59, 2.75, 25.76], [-0.01, 1.83, 27.32], [-1.59, 2.74, 28.86], [-5.0, 2.54, 50.36], [-4.57, 5.28, 50.36], [-8.49, 3.76, 49.61], [-5.84, 1.01, 49.6], [-6.91, 4.86, 48.98], [-7.43, 2.12, 48.98], [-5.05, 0.87, 47.83], [-4.52, 3.62, 47.83], [-8.33, 2.0, 47.16], [-6.0, 4.75, 47.15], [-6.89, 3.14, 46.41], [-7.44, 0.39, 46.41], [-5.06, 4.68, 45.4], [-4.51, 1.93, 45.4], [-8.36, 0.32, 44.64], [-5.98, 3.07, 44.64], [-6.89, 1.46, 43.89], [-7.44, 4.21, 43.89], [-5.06, 3.0, 42.87], [-4.51, 0.25, 42.87], [-8.36, 4.14, 42.11], [-5.98, 1.39, 42.11], [-6.89, 5.28, 41.36], [-7.44, 2.54, 41.36], [-5.06, 1.33, 40.34], [-4.51, 4.08, 40.34], [-8.36, 2.47, 39.58], [-5.98, 5.22, 39.58], [-6.89, 3.61, 38.83], [-7.44, 0.86, 38.83], [-5.06, 5.15, 37.81], [-4.51, 2.4, 37.81], [-8.36, 0.79, 37.05], [-5.98, 3.54, 37.05], [-6.86, 1.9, 36.33], [-7.48, 4.64, 36.33], [-5.09, 3.48, 35.26], [-4.48, 0.73, 35.26], [-8.37, 4.58, 34.53], [-5.96, 1.83, 34.53], [-6.84, 0.17, 33.87], [-7.48, 2.92, 33.87], [-5.08, 1.73, 32.7], [-4.51, 4.49, 32.71], [-3.53, 2.85, 32.06], [-6.07, 0.07, 32.06], [-6.85, 3.96, 31.39], [-7.48, 1.21, 31.4], [-0.24, 2.54, 50.36], [-9.33, 5.28, 50.36], [-3.73, 3.76, 49.61], [-1.08, 1.01, 49.6], [-2.14, 4.86, 48.98], [-2.66, 2.12, 48.98], [-0.29, 0.87, 47.83], [-9.28, 3.62, 47.83], [-3.57, 2.0, 47.16], [-1.24, 4.75, 47.15], [-2.13, 3.14, 46.41], [-2.68, 0.39, 46.41], [-0.3, 4.68, 45.4], [-9.27, 1.93, 45.4], [-3.59, 0.32, 44.64], [-1.21, 3.07, 44.64], [-2.13, 1.46, 43.89], [-2.68, 4.21, 43.89], [-0.3, 3.0, 42.87], [-9.27, 0.25, 42.87], [-3.59, 4.14, 42.11], [-1.21, 1.39, 42.11], [-2.13, 5.28, 41.36], [-2.68, 2.54, 41.36], [-0.3, 1.33, 40.34], [-9.27, 4.08, 40.34], [-3.59, 2.47, 39.58], [-1.21, 5.22, 39.58], [-2.13, 3.61, 38.83], [-2.68, 0.86, 38.83], [-0.3, 5.15, 37.81], [-9.27, 2.4, 37.81], [-3.59, 0.79, 37.05], [-1.21, 3.54, 37.05], [-2.1, 1.9, 36.32], [-2.71, 4.65, 36.32], [-0.33, 3.48, 35.26], [-9.24, 0.72, 35.26], [-3.61, 4.59, 34.53], [-1.2, 1.84, 34.53], [-2.08, 0.17, 33.87], [-2.72, 2.93, 33.87], [-0.3, 1.74, 32.72], [-9.24, 4.48, 32.7], [-8.26, 2.82, 32.06], [-1.27, 0.1, 32.07], [-2.15, 4.04, 31.4], [-2.65, 1.29, 31.4]], "largest_force_eV_per_A": 0.07}, "notes_on_the_results": {"warnings": ["The joined cell has rearranged, moving an atom of S in MoS₂ by 1.8 Å, and another search could end elsewhere.", "Alone, the slab of MoS₂ has rearranged, moving an atom of Mo by 1.8 Å, much as in the joined cell. Its bare levels are that slab's, and the work is measured against it."]}, "run_times": ["structure search with the learned potential PET-MAD and D3 (168 atoms): 349 s on 16 vCPUs (AMD EPYC).", "r²SCAN+rVV10 potentials and edges of a bulk crystal in our DFT code, 2 runs (6 atoms): 5 to 6 s each on 16 vCPUs (AMD EPYC, Intel Xeon).", "HSE06 band edges of a bulk crystal in our DFT code, 2 runs (6 atoms): 6 to 16 s each on 16 vCPUs (AMD EPYC, Intel Xeon).", "r²SCAN+rVV10 relaxation of a slab in our DFT code, 3 runs (72 to 168 atoms): 54 to 1,329 s each on 16 vCPUs (AMD EPYC, Intel Xeon).", "r²SCAN+rVV10 single point of a slab in our DFT code, 3 runs (72 to 168 atoms): 53 to 402 s each on 16 vCPUs (Intel Xeon)."]}